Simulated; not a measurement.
{"material": "amorphous Si₇₄Y₂₁Ta₅ oxide", "family": "silicate, aluminate and oxynitride glasses", "design": {"Al": 0, "Mg": 0, "Sr": 0, "La": 0, "Y": 21, "Sc": 0, "Ta": 5, "Ti": 0, "nitrogen": 0}, "nominal_atomic_percent": {"Si": 25.34, "Y": 7.19, "Ta": 1.71, "O": 65.75}, "method": "One small cell of this glass, which a learned potential quenched from the melt. r²SCAN in the DFT code relaxed the atoms without spin, in a cell whose volume the potential had set, and HSE06 was run on the result. A gap lies between a cell's highest filled and lowest empty levels at Γ, so tail and defect states count. The formation energy is from the elements' crystals and O₂ and N₂ molecules, with no correction. The quench is many orders of magnitude faster than any real melt's, and the glass has no hydrogen or pores, so a deposited film may be denser or lighter. This composition may crystallise or unmix when it is really melted.", "check_against_measurements": "None of these values has been checked against measurements.", "atoms_in_the_cell": {"O": 54, "Si": 20, "Ta": 2, "Y": 6}, "shows_crystalline_order": false, "formation_energy_ev_per_atom": -3.103, "r2scan_gap_ev": 4.255, "hse06_gap_ev": 5.437, "relaxation": {"converged": true, "steps": 8, "energy_change_ev": -0.138, "largest_force_left_ev_per_angstrom": 0.028}, "structure_from_the_learned_potential": {"cubic_cell_side_angstrom": 10.645, "positions_angstrom": {"O": [[3.11, 3.799, 5.312], [7.934, 7.223, 9.316], [5.818, 10.356, 4.151], [2.132, 5.959, 4.107], [10.15, 7.526, 7.372], [0.85, 9.412, 8.789], [10.511, 4.401, 0.434], [8.345, 10.036, 3.221], [7.421, 4.227, 7.981], [0.785, 0.487, 3.847], [5.343, 7.821, 7.893], [9.188, 7.548, 3.132], [0.979, 7.097, 9.699], [5.601, 0.811, 0.511], [7.012, 2.999, 10.265], [4.925, 5.465, 0.982], [4.098, 6.106, 5.854], [3.203, 7.323, 0.826], [7.371, 8.434, 5.135], [0.961, 8.483, 4.249], [1.17, 10.12, 6.266], [5.297, 7.506, 2.661], [9.797, 3.172, 3.271], [4.612, 4.914, 3.524], [7.081, 5.831, 5.922], [9.459, 2.996, 9.148], [8.385, 3.564, 5.645], [8.032, 8.645, 0.967], [4.792, 9.891, 6.506], [7.9, 0.362, 5.645], [1.524, 3.382, 9.434], [3.441, 5.529, 8.88], [4.282, 1.496, 5.333], [10.104, 5.451, 4.592], [7.495, 1.616, 8.016], [7.146, 9.694, 7.769], [7.66, 6.092, 1.115], [5.778, 7.718, 0.075], [3.131, 9.943, 4.482], [2.194, 7.654, 7.423], [2.898, 4.011, 1.644], [7.85, 1.929, 1.705], [7.857, 4.747, 3.404], [9.626, 0.14, 7.626], [3.177, 10.091, 0.565], [10.374, 9.554, 1.658], [0.82, 6.775, 1.804], [0.081, 1.735, 0.482], [3.478, 1.646, 9.858], [5.658, 3.537, 6.167], [5.504, 3.086, 1.805], [3.506, 2.744, 7.582], [1.392, 1.24, 8.151], [4.801, 10.165, 9.087]], "Si": [[9.022, 8.878, 2.2], [0.588, 10.591, 7.672], [4.766, 7.104, 1.197], [7.344, 9.934, 4.541], [7.092, 4.274, 6.375], [1.498, 9.989, 4.675], [9.102, 4.18, 4.306], [8.085, 0.333, 7.252], [7.866, 2.949, 8.864], [2.512, 2.243, 8.74], [0.775, 7.808, 8.277], [7.381, 7.363, 0.152], [4.425, 4.29, 1.982], [5.5, 9.456, 7.864], [4.486, 10.578, 5.065], [3.443, 5.213, 4.63], [4.232, 0.31, 10.404], [4.171, 2.88, 6.119], [0.076, 3.034, 10.21], [6.455, 2.09, 0.94]], "Ta": [[0.472, 6.8, 3.599], [3.791, 6.723, 7.596]], "Y": [[8.532, 4.165, 1.399], [2.0, 5.415, 0.219], [1.521, 8.754, 0.559], [8.012, 7.399, 7.251], [9.98, 1.135, 2.425], [6.954, 6.693, 3.697]]}}, "structure_relaxed_by_dft": {"cubic_cell_side_angstrom": 10.645, "positions_angstrom": {"O": [[3.099, 3.767, 5.298], [7.941, 7.236, 9.347], [5.826, 10.359, 4.13], [2.098, 5.911, 4.106], [10.16, 7.516, 7.348], [0.834, 9.393, 8.785], [10.527, 4.373, 0.446], [8.352, 10.055, 3.236], [7.455, 4.224, 7.977], [0.82, 0.467, 3.832], [5.377, 7.841, 7.894], [9.192, 7.562, 3.139], [0.967, 7.081, 9.709], [5.608, 0.796, 0.53], [6.978, 3.012, 10.246], [4.897, 5.463, 0.958], [4.078, 6.088, 5.811], [3.171, 7.304, 0.822], [7.386, 8.442, 5.151], [0.991, 8.478, 4.265], [1.179, 10.127, 6.266], [5.269, 7.499, 2.648], [9.776, 3.184, 3.248], [4.588, 4.897, 3.494], [7.067, 5.833, 5.959], [9.439, 2.962, 9.205], [8.361, 3.551, 5.628], [7.982, 8.672, 1.0], [4.843, 9.912, 6.503], [7.891, 0.372, 5.652], [1.527, 3.385, 9.426], [3.497, 5.569, 8.818], [4.3, 1.494, 5.334], [10.051, 5.455, 4.589], [7.479, 1.616, 8.014], [7.185, 9.692, 7.789], [7.602, 6.142, 1.161], [5.738, 7.735, 0.066], [3.153, 9.93, 4.5], [2.198, 7.647, 7.442], [2.899, 3.974, 1.62], [7.886, 1.941, 1.656], [7.821, 4.753, 3.408], [9.64, 0.169, 7.621], [3.185, 10.082, 0.524], [10.361, 9.562, 1.654], [0.804, 6.739, 1.853], [0.152, 1.705, 0.468], [3.495, 1.675, 9.891], [5.648, 3.548, 6.191], [5.529, 3.096, 1.795], [3.505, 2.731, 7.586], [1.416, 1.211, 8.187], [4.826, 10.203, 9.073]], "Si": [[9.012, 8.89, 2.209], [0.6, 10.582, 7.678], [4.739, 7.094, 1.186], [7.347, 9.935, 4.544], [7.09, 4.274, 6.382], [1.52, 9.984, 4.677], [9.067, 4.176, 4.287], [8.091, 0.342, 7.252], [7.86, 2.94, 8.874], [2.522, 2.242, 8.759], [0.759, 7.792, 8.29], [7.341, 7.398, 0.167], [4.419, 4.277, 1.951], [5.535, 9.471, 7.873], [4.512, 10.576, 5.062], [3.427, 5.178, 4.599], [4.245, 0.321, 10.405], [4.167, 2.876, 6.121], [0.091, 3.014, 10.228], [6.464, 2.091, 0.931]], "Ta": [[0.452, 6.795, 3.632], [3.812, 6.756, 7.546]], "Y": [[8.504, 4.218, 1.396], [2.007, 5.389, 0.226], [1.524, 8.755, 0.566], [8.014, 7.409, 7.269], [10.019, 1.153, 2.41], [6.937, 6.71, 3.68]]}}, "run_times": ["a learned potential's quench at 7 K/ps in LAMMPS, 4 melts to a run, 4 runs (400 to 403 atoms): 3,571 to 4,142 s each on 4 vCPUs (AMD EPYC).", "a learned potential's quench of 6 small cells in LAMMPS (82 atoms): 215 s on 4 vCPUs (AMD EPYC).", "r²SCAN relaxation, 6 runs (79 to 82 atoms): 60 to 93 s each on 16 vCPUs (Intel Xeon).", "r²SCAN single point, 6 runs (79 to 82 atoms): 8 to 16 s each on 16 vCPUs (Intel Xeon).", "HSE06 single point, 6 runs (79 to 82 atoms): 21 to 43 s each on 16 vCPUs (Intel Xeon)."]}